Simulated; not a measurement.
{"formula": "LuOAt", "space_group": "P4/nmm", "property": "band gap", "method": {"name": "HSE06, without phonons or spin–orbit coupling, but for the values that name the coupling", "program": "dft", "known_error": "We have no test against measurement on compounds of Po or At, and in our tests on 56 of Tl, Pb or Bi, HSE06 without spin–orbit coupling missed the measured gap by 0.5 eV on average, and was usually too wide."}, "notes": ["HSE06's band edges were sought on its k-mesh, at points where the ground state's bands lie at or near their edges, and where its own levels pointed to a narrower gap. So a place that symmetry doesn't fix is usually taken from those bands, and is only rough.", "The change that spin–orbit coupling makes to the gap is from HSE06 made self-consistent with it.", "In our tests on 16 gaps under 4 eV, HSE06 with the coupling was 0.2 eV narrower than measured on average, and it can be 1 eV narrower in an ionic crystal.", "Coordinates of k are in the reciprocal axes of the conventional cell.", "The remaining notes are on the crystal's structure and ground state.", "Nearly all the compounds of At from which the hull is built are copies of like elements' compounds, so a missing competing phase is likelier than usual.", "Spin–orbit coupling, left out unless a result names it, is strong in At. In our r²SCAN tests it raised four astatides' formation energies by 0.2 eV per At atom, lowered KAtF₄'s by as much, and narrowed the astatides' gaps by up to 0.9 eV."], "structure": {"origin_choice": 2, "cell": {"a": 3.887, "c": 9.427}, "sites": [["Lu", "2c", 0.25, 0.25, 0.1103], ["O", "2a", 0.75, 0.25, 0], ["At", "2c", 0.25, 0.25, 0.6788]], "relaxed_in": "r²SCAN+rVV10", "starting_structure": "a guess, made by putting other elements into another crystal's structure, with its cell estimated from like compounds, by learned potentials and a fit to DFT's volumes"}, "values": {"band_gap_eV": 3.36, "gap_type": "indirect", "valence_top_at": "near k = (0.41, 0, 0)", "conduction_bottom_at": "near k = (0, 0, 0.11)", "least_direct_gap_eV": 3.68, "least_direct_gap_at": "near k = (0, 0, 0.11)", "band_gap_with_spin_orbit_eV": 2.65, "gap_type_with_spin_orbit": "indirect, but nearly direct", "least_direct_gap_with_spin_orbit_eV": 2.68}, "ground_state": {"method": "r²SCAN+rVV10", "program": "dft", "energy_above_hull_meV_per_atom": 0, "band_gap_eV": 2.89, "band_gap_with_spin_orbit_eV": 2.26, "magnetic_order": "none"}, "run_times": {"this_property": ["HSE06 single point with band energies, 2 runs (6 atoms): 17 s (36 k-points, bands at 3 k-points) and 56 s (72 k-points, bands at 5 k-points) on 16 vCPUs (Intel Xeon).", "HSE06+SOC single point with band energies (6 atoms, 36 k-points, bands at 3 k-points): 3.5 min on 16 vCPUs (Intel Xeon).", "Together these used 76 vCPU-minutes."]}}